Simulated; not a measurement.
{"formula": "K2SnS4", "space_group": "C2/m", "property": "Bader charges", "method": {"name": "r²SCAN+rVV10, with Bader's analysis of the density", "program": "our DFT code", "known_error": "In our tests on over 100 crystals, our DFT code's and VASP's mean charges of an element differed by 0.01 e in the median, and by about 0.3 e at most, in perchlorates, where our DFT code's match a calculation with all the electrons."}, "notes": ["Sites are numbered by element in the order of the structure's list, and are given only where an element's atoms differ by 0.05 e or more.", "A Bader charge is not an oxidation state: in a salt it's usually smaller, and in an alloy it also counts how the atoms share the space.", "Our own script averages the atoms' charges, and gives any maximum of the density on a bond between two like atoms of a non-metal or metalloid to those atoms.", "The values leave out spin–orbit coupling.", "The remaining notes are on the crystal's structure and ground state.", "The gap in r²SCAN+rVV10 is typically 20 to 30% too narrow, by our tests."], "values": {"mean_charges_e": {"K": 0.85, "Sn": 1.53, "S": -0.81}, "charges_of_unlike_sites_e": {"S1": -1.08, "S2": -1.07, "S3": -0.54}, "mean_basin_volumes_Å3": {"K": 22.4, "Sn": 18.5, "S": 34.6}}, "structure": {"cell": {"a": 14.456, "b": 7.167, "c": 9.325, "beta": 123.24}, "sites": [["K", "4i", 0.0843, 0, 0.3473], ["K", "4i", 0.3485, 0, 0.206], ["Sn", "4i", 0.3307, 0, 0.7738], ["S", "4i", 0.1615, 0, 0.7487], ["S", "4i", 0.369, 0, 0.5626], ["S", "8j", 0.08, 0.2362, 0.0259]], "relaxed_in": "r²SCAN+rVV10", "starting_structure": "a guess, made by putting other elements into a known structure and scaling its cell"}, "ground_state": {"method": "r²SCAN+rVV10", "program": "our DFT code", "energy_above_hull_meV_per_atom": 53, "magnetic_order": "none"}, "run_times": {"this_property": ["Our DFT code, r²SCAN+rVV10 single point with Bader charges (14 atoms, 96 k-points): 15 s on 16 vCPUs (Intel Xeon)."]}}